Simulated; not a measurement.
{"formula": "NaBa2NpO6", "space_group": "Fm-3m", "property": "effective masses", "method": {"name": "r²SCAN without spin–orbit coupling or phonons, as the bare bands' conductivity masses, averaged over each edge's carriers at 300 K", "program": "The DFT code and BoltzTraP2 26.3.1"}, "notes": ["The distance to the next band is the least at one k-point, among the states within 0.1 eV of the edge.", "Values are capped at 50 mₑ. A heavier mass is only rough, and the interpolation's noise can make it far too light.", "In reality an actinide's 5f bands are much changed by spin–orbit coupling and by correlation, which are left out, so the figures for any edge that is made of them are only a rough guide.", "Coordinates of k are in the reciprocal axes of the conventional cell.", "The remaining notes are on the crystal's structure and ground state.", "Where empty 5f levels set the gap, that in r²SCAN can be far narrower than a hybrid functional's, and we haven't tested it against measurement.", "With spin–orbit coupling a gap in r²SCAN is usually too narrow, so it needn't be nearer the real one than the gap without."], "caution": "Some of these results are doubtful; see the notes after them.", "structure": {"cell": {"a": 8.555}, "sites": [["Na", "4a", 0, 0, 0], ["Ba", "8c", 0.25, 0.25, 0.25], ["Np", "4b", 0.5, 0.5, 0.5], ["O", "24e", 0.2657, 0, 0]], "relaxed_in": "r²SCAN", "starting_structure": "a guess, made by putting other elements into another crystal's structure, and relaxing or resizing it with learned potentials"}, "values": {"electron_mass_mₑ": "over 50", "electron_density_of_states_mass_mₑ": "over 50", "conduction_bottom_at": "Γ", "distance_to_the_next_conduction_band_eV": 1.04, "hole_mass_mₑ": 6.9, "hole_density_of_states_mass_mₑ": 27, "effective_density_of_valence_states_at_300_K_per_cm3": 3.6e+21, "valence_top_at": "near k = (0.59, 0.59, 0)", "distance_to_the_next_valence_band_eV": 0.0}, "ground_state": {"method": "r²SCAN", "program": "dft", "energy_above_hull_meV_per_atom": 0, "magnetic_order": "none"}, "notes_on_the_results": {"notes": ["The conduction band comes within 0.02 eV of its bottom at a point near k = (0.59, 0.59, 0) too.", "Electrons, whose edge lies at Γ: 1800 mₑ in all directions. Their band comes within 0.02 eV of that edge at a point near k = (0.59, 0.59, 0), where the gap counts as direct. Their density-of-states mass, with all bands and valleys, is 58 mₑ. At the edge's own wavevector, the next band lies 1.20 eV higher. Among the states within 0.1 eV of the edge, that vertical distance falls to about 1.04 eV.", "With spin–orbit coupling the conduction bottom is at X, so the electrons' masses may differ from these.", "The gap of these bands, 1.35 eV, is well under HSE06's with spin–orbit coupling, 2.77, so their edges may be other states than the real ones, or have other shapes."], "on_the_method": {"known_error": "We have no test on bands as narrow as its electrons' and holes', whose masses depend strongly on the functional, and whose real carriers often hop as small polarons."}}, "run_times": {"this_property": ["r²SCAN single point with band energies, 4 runs (10 atoms, 4×4×4 k-mesh): from 4 s (bands at 1 k-point) to 19 s (bands at 122 k-points) on 4 vCPUs (Intel Xeon), summing to 45 s.", "r²SCAN single point with band energies, 2 runs (10 atoms, 4×4×4 k-mesh, bands at 320 k-points): 11 to 12 s each on 16 vCPUs (Intel Xeon).", "BoltzTraP2, band interpolation and Boltzmann transport (10 atoms, 5 bands, 213 irreducible k-points): 6 s on 4 vCPUs (AMD EPYC).", "Together these used 9.5 vCPU-minutes."]}}